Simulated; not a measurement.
{"material": "amorphous Si₅₂Y₂₅Sr₂₃ oxynitride with 5% N", "family": "silicate, aluminate and oxynitride glasses", "design": {"Al": 0, "Mg": 0, "Sr": 23, "La": 0, "Y": 25, "Sc": 0, "Ta": 0, "Ti": 0, "nitrogen": 5}, "nominal_atomic_percent": {"Si": 19.96, "Y": 9.6, "Sr": 8.83, "O": 58.53, "N": 3.08}, "method": "One small cell of this glass, which a learned potential quenched from the melt. r²SCAN in the DFT code relaxed the atoms without spin, in a cell whose volume the potential had set, and HSE06 was run on the result. A gap lies between a cell's highest filled and lowest empty levels at Γ, so tail and defect states count. The formation energy is from the elements' crystals and O₂ and N₂ molecules, with no correction. The quench is many orders of magnitude faster than any real melt's, and the glass has no hydrogen or pores, so a deposited film may be denser or lighter. This composition may crystallise, unmix or lose nitrogen when it is really melted.", "check_against_measurements": "None of these values has been checked against measurements.", "atoms_in_the_cell": {"N": 3, "O": 45, "Si": 16, "Sr": 7, "Y": 7}, "shows_crystalline_order": false, "formation_energy_ev_per_atom": -3.119, "r2scan_gap_ev": 4.29, "hse06_gap_ev": 5.173, "relaxation": {"converged": true, "steps": 8, "energy_change_ev": -0.104, "largest_force_left_ev_per_angstrom": 0.052}, "structure_from_the_learned_potential": {"cubic_cell_side_angstrom": 10.378, "positions_angstrom": {"N": [[6.095, 5.841, 1.052], [5.289, 3.136, 1.33], [1.208, 3.792, 5.987]], "O": [[9.572, 4.14, 8.051], [7.725, 6.609, 3.027], [2.12, 2.158, 0.196], [3.994, 0.76, 1.603], [8.741, 1.662, 5.292], [0.256, 8.331, 8.029], [10.362, 9.874, 5.283], [3.472, 6.665, 5.331], [3.257, 8.303, 7.453], [9.985, 5.239, 3.179], [6.281, 0.974, 2.874], [7.913, 9.494, 6.025], [6.294, 0.867, 0.209], [0.68, 8.686, 3.015], [5.58, 8.13, 2.729], [0.595, 2.688, 2.707], [8.226, 4.829, 5.015], [5.786, 1.036, 5.581], [8.519, 9.31, 3.357], [7.84, 3.779, 2.043], [1.203, 2.396, 8.196], [3.01, 4.431, 3.964], [3.634, 6.761, 0.142], [5.045, 5.367, 8.896], [1.715, 4.994, 8.391], [5.705, 7.613, 6.42], [8.741, 9.426, 9.54], [6.39, 0.032, 8.045], [7.845, 6.157, 8.179], [2.024, 4.734, 1.207], [9.531, 0.471, 7.57], [4.038, 3.759, 6.277], [9.472, 5.686, 10.274], [7.528, 3.984, 9.863], [1.328, 7.295, 0.556], [4.087, 1.135, 7.776], [9.801, 2.143, 10.184], [5.798, 7.887, 9.563], [4.018, 9.211, 5.06], [0.944, 0.07, 9.406], [3.011, 6.7, 2.684], [5.313, 5.672, 3.676], [9.532, 7.306, 4.78], [6.383, 2.569, 7.719], [2.742, 2.011, 4.561]], "Si": [[3.697, 5.894, 3.937], [9.873, 8.794, 4.08], [10.066, 9.678, 8.653], [5.513, 1.432, 1.519], [8.851, 5.997, 4.062], [2.41, 6.282, 1.185], [8.606, 5.068, 9.065], [5.615, 1.214, 7.165], [0.794, 3.91, 7.614], [4.154, 7.978, 6.114], [0.896, 1.706, 9.67], [6.636, 4.151, 0.999], [6.155, 6.646, 2.575], [5.225, 6.453, 10.05], [2.767, 3.452, 5.353], [9.058, 0.247, 5.986]], "Sr": [[6.486, 2.941, 4.153], [2.35, 0.312, 6.303], [3.748, 3.36, 8.903], [6.117, 5.049, 6.775], [3.024, 9.211, 2.836], [4.448, 9.915, 9.608], [9.396, 7.942, 1.182]], "Y": [[7.765, 1.571, 9.195], [6.466, 9.662, 4.246], [10.012, 3.989, 1.288], [10.012, 3.304, 4.507], [2.749, 2.721, 2.235], [7.25, 8.328, 7.91], [1.879, 7.096, 8.725]]}}, "structure_relaxed_by_dft": {"cubic_cell_side_angstrom": 10.378, "positions_angstrom": {"N": [[6.114, 5.833, 1.046], [5.303, 3.13, 1.351], [1.197, 3.679, 5.983]], "O": [[9.56, 4.118, 8.03], [7.684, 6.626, 3.061], [2.13, 2.141, 0.221], [4.009, 0.742, 1.615], [8.733, 1.664, 5.269], [0.262, 8.355, 8.003], [10.366, 9.889, 5.239], [3.474, 6.667, 5.346], [3.291, 8.27, 7.494], [9.957, 5.273, 3.184], [6.29, 0.974, 2.886], [7.919, 9.511, 6.018], [6.29, 0.867, 0.22], [0.66, 8.648, 3.007], [5.546, 8.129, 2.718], [0.622, 2.726, 2.725], [8.194, 4.842, 5.023], [5.772, 0.989, 5.596], [8.511, 9.291, 3.334], [7.856, 3.81, 2.064], [1.221, 2.395, 8.237], [2.965, 4.455, 3.976], [3.667, 6.794, 0.132], [5.05, 5.348, 8.902], [1.697, 4.986, 8.345], [5.708, 7.677, 6.366], [8.751, 9.466, 9.505], [6.407, 0.006, 8.061], [7.831, 6.138, 8.169], [2.051, 4.765, 1.179], [9.578, 0.495, 7.531], [4.03, 3.751, 6.29], [9.496, 5.697, 10.235], [7.539, 3.966, 9.873], [1.353, 7.326, 0.545], [4.101, 1.102, 7.79], [9.806, 2.153, 10.207], [5.85, 7.863, 9.545], [3.932, 9.232, 5.085], [0.941, 0.077, 9.415], [3.01, 6.719, 2.688], [5.281, 5.665, 3.671], [9.493, 7.318, 4.797], [6.388, 2.537, 7.715], [2.84, 2.02, 4.523]], "Si": [[3.675, 5.903, 3.944], [9.857, 8.783, 4.072], [10.081, 9.704, 8.627], [5.516, 1.427, 1.533], [8.82, 6.01, 4.077], [2.443, 6.313, 1.178], [8.609, 5.055, 9.057], [5.627, 1.181, 7.177], [0.779, 3.875, 7.608], [4.132, 7.997, 6.116], [0.897, 1.712, 9.705], [6.65, 4.141, 1.019], [6.13, 6.639, 2.578], [5.254, 6.444, 10.041], [2.78, 3.441, 5.339], [9.068, 0.256, 5.958]], "Sr": [[6.476, 2.899, 4.206], [2.339, 0.361, 6.324], [3.751, 3.341, 8.909], [6.094, 5.069, 6.778], [2.992, 9.226, 2.851], [4.49, 9.864, 9.63], [9.381, 7.963, 1.176]], "Y": [[7.765, 1.541, 9.21], [6.467, 9.646, 4.245], [10.009, 4.026, 1.306], [9.979, 3.329, 4.499], [2.748, 2.755, 2.24], [7.266, 8.316, 7.875], [1.847, 7.07, 8.699]]}}, "run_times": ["a learned potential's quench at 7 K/ps in LAMMPS, 4 melts to a run, 4 runs (399 to 401 atoms): 2,918 to 4,531 s each on 4 vCPUs (AMD EPYC, Intel Xeon).", "a learned potential's quench of 6 small cells in LAMMPS (81 atoms): 223 s on 4 vCPUs (Intel Xeon).", "r²SCAN relaxation, 6 runs (78 to 81 atoms): 24 to 45 s each on 16 vCPUs (AMD EPYC, Intel Xeon).", "r²SCAN single point, 6 runs (78 to 81 atoms): 6 to 19 s each on 16 vCPUs (AMD EPYC, Intel Xeon).", "HSE06 single point, 6 runs (78 to 81 atoms): 13 to 42 s each on 16 vCPUs (AMD EPYC, Intel Xeon)."]}